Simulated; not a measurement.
{"formula": "CsAlH", "space_group": "R-3m", "property": "band gap", "method": {"name": "HSE06, without phonons or spin–orbit coupling, but for the values that name the coupling", "program": "dft", "known_error": "In our tests on 27 semiconductors to which it gave under 1 eV, HSE06 missed the measured gap by 0.2 eV on average."}, "notes": ["The change that spin–orbit coupling makes to the gap is from HSE06 made self-consistent with it.", "Coordinates of k are in the reciprocal axes of the conventional cell."], "structure": {"cell": {"a": 4.938, "c": 22.882}, "sites": [["Cs", "6c", 0, 0, 0.1044], ["Al", "6c", 0, 0, 0.324], ["H", "6c", 0, 0, 0.2492]], "relaxed_in": "r²SCAN+rVV10", "starting_structure": "a guess, made by putting other elements into a known structure and scaling its cell"}, "values": {"band_gap_eV": 0.37, "gap_type": "indirect", "valence_top_at": "Γ", "conduction_bottom_at": "zone-boundary point k = (0, 0, 1.5)", "least_direct_gap_eV": 0.42, "least_direct_gap_at": "zone-boundary point k = (0, 0, 1.5)", "band_gap_with_spin_orbit_eV": 0.36, "least_direct_gap_with_spin_orbit_eV": 0.42}, "ground_state": {"method": "r²SCAN+rVV10", "program": "dft", "energy_above_hull_meV_per_atom": 62, "band_gap_eV": 0.12, "magnetic_order": "none"}, "run_times": {"this_property": ["HSE06 single point with band energies, 2 runs (6 atoms, 108 k-points): 9 s (bands at 2 k-points) and 24 s (bands at 3 k-points) on 16 vCPUs (Intel Xeon).", "r²SCAN+SOC single point with band energies (6 atoms, 108 k-points, with a search for the band edges over many further k-points): 6 s on 16 vCPUs (Intel Xeon).", "HSE06+SOC single point with band energies, 2 runs (6 atoms, 108 k-points): 91 s (bands at 1 k-point) and 94 s (bands at 3 k-points) on 16 vCPUs (Intel Xeon).", "r²SCAN single point, 2 runs (6 atoms): 4 s (64 k-points) and 5 s (256 k-points) on 4 vCPUs (Intel Xeon).", "r²SCAN single point with band energies, 2 runs (6 atoms, 196 k-points): 8 s (bands at 6 k-points) and 9 s (bands at 98 k-points) on 4 vCPUs (Intel Xeon).", "Together these used 61 vCPU-minutes."]}}